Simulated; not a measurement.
{"material": "C2/m As₂Te₃(100) on Ibam SiSe₂(100)", "family": "junctions of semiconductors and insulators", "design": {"substrate": "SiSe2", "film": "As2Te3", "fit": 1}, "method": "One abrupt interface between two stoichiometric slabs in vacuum, at 0 K, with the film strained to the substrate. Indices are on the axes of each space group's standard setting. Each crystal was relaxed beforehand in r²SCAN+rVV10 in VASP. The learned potential PET-MAD ranked its faces and endings, and with D3 chose the arrangement, and but for magnetic metals and some other magnets set the film's thinning and inner displacements and each slab's far face, which DFT holds as they are. r²SCAN+rVV10 in our DFT code (PAW, 480 eV, dipole correction) relaxed up to 6 Å on each side of the interface, and the same atoms of each slab alone, for up to three pairs of endings. The values are those of the pair with the highest work of separation less the cost of its two cuts, which is the potential's less what the bare slabs gain in DFT. Band edges are those of the unstrained bulk crystals in HSE06, plus any spin–orbit shift from r²SCAN in VASP, lined up by the atoms' potentials in each slab's middle, and followed to the interface along any field there.", "check_against_measurements": {"summary": "The valence offsets were compared with published measurements on 103 pairs, whatever face was measured, and the conduction offsets on 40, many of them derived from measured gaps. They were 0.91 and 0.93 eV off (root mean square). Half of the valence offsets were within 0.38 eV, but 19 missed by over 1 eV, and the worst by 3.9 eV. Sorted afterwards, those with a face that is said to be made neutral by a partly filled plane, or with a warning of a field, did no better than predicting no change, and those with a gap of over 6 eV were about 1.2 eV off. The work and the dipole are unchecked. About a fifth of the library was added after this comparison: most of its magnets, ordered alloys and semimetals, every crystal of over 24 atoms, and those with Pr, Nd or a noble gas.", "properties": {"valence offset": {"bar": "missed, with a mean error in a change of 0.92 eV, against a bar of 0.35 and 1.76 for predicting no change", "least_change_taken_as_resolved": "0.95 eV"}, "conduction offset": {"bar": "missed, with a mean error in a change of 0.70 eV, against a bar of 0.35 and 1.42 for predicting no change", "least_change_taken_as_resolved": "0.95 eV"}}}, "known_limit": "Our DFT code often warns that a k-mesh, which is shifted off Γ, lacks the crystal's symmetry. For 107 bulk crystals with that warning, the HSE06 gaps were within 0.1 eV of VASP's. Its effect on the slabs is untested.", "warnings": ["Spin–orbit coupling may close or invert As₂Te₃'s gap, which these edges don't allow for, so they may be out by a few tenths of an eV.", "Nothing tests how far the two crystals would react in time, or whether this interface could be grown. Other faces, endings or oxygen contents can give very different values."], "substrate": {"formula": "SiSe2", "space_group": "Ibam", "lattice_lengths_A": [6.008, 9.642, 5.851], "face": "(100)", "cells_in_the_ending": 1, "outer_planes_before_relaxing": "Se₂, Si₂ at 1.3 Å, Se₂ at 2.6 Å", "on_the_relaxed_bare_face": "each element's outermost atom lies at a depth of 0.0 Å for Se and 1.3 Å for Si", "hse06_gap_eV": 2.66, "r2scan_rvv10_gap_without_spin_orbit_coupling_eV": 2.04, "spin_orbit_coupling_included": true, "bare_ionisation_energy_eV": 6.21, "bare_electron_affinity_eV": 3.55}, "film": {"formula": "As2Te3", "space_group": "C2/m", "lattice_lengths_A": [14.653, 4.022, 10.022], "face": "(100)", "cells_in_the_ending": 1, "outer_planes_before_relaxing": "Te, AsTe at 1.3 Å, AsTe at 2.6 Å", "on_the_relaxed_bare_face": "each element's outermost atom lies at a depth of 0.0 Å for Te and 1.2 Å for As", "note": "The lattice lengths are the unstrained crystal's, and the bare levels the strained film's.", "hse06_gap_eV": 0.67, "r2scan_rvv10_gap_without_spin_orbit_coupling_eV": 0.57, "spin_orbit_coupling_included": true, "bare_ionisation_energy_eV": 4.82, "bare_electron_affinity_eV": 4.15}, "fit": "3 cells of As₂Te₃(100) on 2 of SiSe₂(100), with [001] along [010], in 112.8 Å² and 192 atoms; the film is strained by −3.0% and −3.8% in the plane and +2.9% along its normal", "values": {"valence_offset_eV": 1.46, "conduction_offset_eV": -0.53, "work_of_separation_J_per_m2": 0.19, "shortest_distance_across_A": 3.47, "interface_dipole_eV": 0.08, "alignment": "straddling (type I), with the lower conduction edge in As₂Te₃ and the higher valence edge in As₂Te₃"}, "standard_errors": {}, "definitions": {"valence_offset_eV": "The film's valence edge less the substrate's.", "conduction_offset_eV": "The film's conduction edge less the substrate's.", "work_of_separation_J_per_m2": "The energy to part the interface into two relaxed slabs, with the film still strained.", "shortest_distance_across_A": "The shortest distance between an atom of the substrate and one of the film.", "interface_dipole_eV": "How far joining raises the film's levels against the substrate's, from where a common vacuum level puts them."}, "search": ["the learned potential PET-MAD, with D3's dispersion, relaxed 32 placings, and has a work of separation of 0.22 J/m² for this one", "SiSe₂ ends, before relaxing and in one cell of its face, in Se₂, Si₂ at 1.3 Å, Se₂ at 2.6 Å", "As₂Te₃ ends, before relaxing and in one cell of its face, in Te, AsTe at 1.3 Å, AsTe at 2.6 Å"], "other_endings": [], "bonding": "shortest distance across 3.47 Å (Te–Se, the film's atom first); contacts within 1.17 times their covalent radii and 0.7 Å of both atoms' shortest: none", "structure": {"cell_A": [[0.0, 9.642, 0.0], [-11.702, 0.0, 0.0], [0.0, 0.0, 64.0]], "symbols": "Se Se Si Si Se Se Se Se Si Si Se Se Se Se Si Si Se Se Se Se Si Si Se Se Se Se Si Si Se Se Se Se Si Si Se Se Se Se Si Si Se Se Se Se Si Si Se Se Se Se Si Si Se Se Se Se Si Si Se Se Se Se Si Si Se Se Se Se Si Si Se Se Te As Te As Te Te As Te As Te Te As Te As Te Te As Te As Te Te As Te As Te Te As Te As Te Te As Te As Te Te As Te As Te Te As Te As Te Te As Te As Te Te As Te As Te Te As Te As Te Te As Te As Te Te As Te As Te Te As Te As Te Te As Te As Te Te As Te As Te Te As Te As Te Te As Te As Te Te As Te As Te Te As Te As Te Te As Te As Te Te As Te As Te Te As Te As Te", "substrate_atoms": 72, "positions_from_the_learned_potential_A": [[-11.69, 3.61, 7.78], [-2.92, 6.03, 7.79], [-1.45, 4.81, 9.05], [-4.38, 4.81, 9.05], [-11.69, 6.03, 10.31], [-2.91, 3.58, 10.29], [-2.93, 8.45, 10.84], [-0.0, 1.19, 10.85], [-4.39, 0.0, 12.13], [-1.46, 9.64, 12.13], [-2.93, 1.2, 13.41], [-5.85, 8.45, 13.41], [-5.85, 3.62, 13.85], [-2.93, 6.02, 13.85], [-1.46, 4.82, 15.13], [-4.39, 4.82, 15.13], [-5.85, 6.02, 16.41], [-2.93, 3.62, 16.41], [-2.93, 8.45, 16.85], [-5.85, 1.2, 16.85], [-4.39, 0.0, 18.13], [-1.46, 0.0, 18.13], [-2.93, 1.2, 19.41], [-5.85, 8.45, 19.41], [-5.85, 3.62, 19.85], [-2.93, 6.02, 19.85], [-1.46, 4.82, 21.13], [-4.39, 4.82, 21.12], [-5.85, 6.0, 22.42], [-2.93, 3.65, 22.43], [-2.93, 8.42, 22.94], [-5.74, 1.41, 23.04], [-4.39, 9.62, 24.21], [-1.46, 9.62, 24.21], [-2.93, 0.99, 25.65], [-5.99, 8.36, 25.24], [-5.84, 3.61, 7.78], [-8.77, 6.03, 7.79], [-7.3, 4.81, 9.05], [-10.23, 4.81, 9.05], [-5.84, 6.03, 10.31], [-8.76, 3.58, 10.29], [-8.78, 8.45, 10.84], [-5.85, 1.19, 10.85], [-10.24, 0.0, 12.13], [-7.31, 9.64, 12.13], [-8.78, 1.2, 13.41], [0.0, 8.45, 13.41], [0.0, 3.62, 13.85], [-8.78, 6.02, 13.85], [-7.31, 4.82, 15.13], [-10.24, 4.82, 15.13], [0.0, 6.02, 16.41], [-8.78, 3.62, 16.41], [-8.78, 8.45, 16.85], [0.0, 1.2, 16.85], [-10.24, 0.0, 18.13], [-7.31, 0.0, 18.13], [-8.78, 1.2, 19.41], [0.0, 8.45, 19.41], [0.0, 3.62, 19.85], [-8.78, 6.02, 19.85], [-7.31, 4.82, 21.13], [-10.24, 4.82, 21.12], [-11.7, 6.0, 22.42], [-8.78, 3.65, 22.43], [-8.78, 8.69, 22.66], [-0.12, 1.4, 23.03], [-10.24, 0.13, 24.04], [-7.33, 0.13, 24.05], [-8.79, 1.28, 25.37], [-11.57, 8.36, 25.24], [-6.82, 2.71, 56.22], [-4.87, 4.14, 55.02], [-8.78, 9.04, 54.75], [-6.83, 1.12, 53.68], [-6.83, 6.18, 53.21], [-8.77, 2.97, 52.65], [-4.88, 8.02, 52.2], [-6.83, 0.09, 51.13], [-6.82, 4.98, 50.87], [-4.87, 6.42, 49.65], [-8.77, 2.22, 48.58], [-6.82, 3.66, 47.36], [-6.82, 8.59, 47.17], [-8.77, 0.62, 46.07], [-8.77, 5.63, 45.72], [-6.82, 2.44, 45.0], [-6.82, 7.45, 44.65], [-8.77, 9.12, 43.55], [-8.77, 4.41, 43.36], [-6.82, 5.85, 42.14], [-6.82, 1.65, 41.06], [-4.87, 3.09, 39.84], [-8.77, 8.02, 39.65], [-6.82, 0.05, 38.55], [-6.82, 5.06, 38.2], [-8.77, 1.87, 37.48], [-4.87, 6.88, 37.13], [-6.82, 8.55, 36.03], [-6.82, 3.84, 35.84], [-4.87, 5.28, 34.62], [-8.77, 1.08, 33.55], [-6.82, 2.51, 32.35], [-6.83, 7.39, 32.03], [-8.77, 9.14, 30.94], [-8.78, 4.54, 30.48], [-6.81, 1.33, 29.99], [-6.83, 6.39, 29.48], [-8.78, 8.13, 28.4], [-8.77, 3.37, 28.13], [-6.84, 4.78, 26.86], [-10.72, 2.71, 56.22], [-8.77, 4.14, 55.02], [-0.97, 9.04, 54.75], [-10.73, 1.12, 53.68], [-10.73, 6.18, 53.21], [-0.97, 2.97, 52.65], [-8.78, 8.02, 52.2], [-10.73, 0.09, 51.13], [-10.72, 4.98, 50.87], [-8.77, 6.42, 49.65], [-0.97, 2.22, 48.58], [-10.73, 3.66, 47.36], [-10.72, 8.59, 47.17], [-0.96, 0.62, 46.07], [-0.97, 5.63, 45.72], [-10.72, 2.44, 45.0], [-10.72, 7.45, 44.65], [-0.97, 9.12, 43.55], [-0.97, 4.41, 43.36], [-10.72, 5.85, 42.14], [-10.72, 1.65, 41.06], [-8.77, 3.09, 39.84], [-0.96, 8.02, 39.65], [-10.72, 0.05, 38.55], [-10.72, 5.06, 38.2], [-0.97, 1.87, 37.48], [-8.77, 6.88, 37.13], [-10.72, 8.55, 36.03], [-10.72, 3.84, 35.84], [-8.77, 5.28, 34.62], [-0.97, 1.08, 33.55], [-10.72, 2.51, 32.35], [-10.72, 7.39, 32.03], [-0.99, 9.12, 31.01], [-0.95, 4.5, 30.46], [-10.74, 1.33, 29.99], [-10.73, 6.39, 29.48], [-1.01, 8.13, 28.49], [-0.99, 3.42, 28.05], [-10.71, 4.78, 26.86], [-2.92, 2.71, 56.22], [-0.97, 4.14, 55.02], [-4.88, 9.04, 54.75], [-2.93, 1.12, 53.68], [-2.93, 6.18, 53.21], [-4.87, 2.97, 52.65], [-0.98, 8.02, 52.2], [-2.93, 0.09, 51.13], [-2.92, 4.98, 50.87], [-0.97, 6.42, 49.65], [-4.87, 2.22, 48.58], [-2.92, 3.66, 47.36], [-2.91, 8.59, 47.17], [-4.87, 0.62, 46.07], [-4.87, 5.63, 45.72], [-2.92, 2.44, 45.0], [-2.92, 7.45, 44.65], [-4.87, 9.12, 43.55], [-4.87, 4.41, 43.36], [-2.92, 5.85, 42.14], [-2.92, 1.65, 41.06], [-0.97, 3.09, 39.84], [-4.86, 8.02, 39.65], [-2.91, 0.05, 38.55], [-2.92, 5.06, 38.2], [-4.87, 1.87, 37.48], [-0.97, 6.88, 37.13], [-2.92, 8.55, 36.03], [-2.92, 3.84, 35.84], [-0.97, 5.28, 34.62], [-4.87, 1.08, 33.55], [-2.92, 2.52, 32.37], [-2.93, 7.4, 32.1], [-4.86, 9.12, 31.01], [-4.89, 4.51, 30.46], [-2.92, 1.33, 30.02], [-2.93, 6.39, 29.54], [-4.84, 8.13, 28.5], [-4.85, 3.42, 28.05], [-2.93, 4.92, 26.91]], "relaxed_positions_A": [[-11.69, 3.61, 7.78], [-2.92, 6.03, 7.79], [-1.45, 4.81, 9.05], [-4.38, 4.81, 9.05], [-11.69, 6.03, 10.31], [-2.91, 3.58, 10.29], [-2.93, 8.45, 10.84], [-0.0, 1.19, 10.85], [-4.39, 0.0, 12.13], [-1.46, 9.64, 12.13], [-2.93, 1.2, 13.41], [-5.85, 8.45, 13.41], [-5.85, 3.62, 13.85], [-2.93, 6.02, 13.85], [-1.46, 4.82, 15.13], [-4.39, 4.82, 15.13], [-5.85, 6.02, 16.41], [-2.93, 3.62, 16.41], [-2.93, 8.45, 16.85], [-5.85, 1.2, 16.85], [-4.39, 0.0, 18.13], [-1.46, 0.0, 18.13], [-2.93, 1.2, 19.41], [-5.85, 8.45, 19.41], [-5.85, 3.62, 19.85], [-2.93, 6.02, 19.85], [-1.46, 4.82, 21.14], [-4.39, 4.82, 21.14], [-5.85, 6.01, 22.42], [-2.93, 3.65, 22.44], [-2.93, 8.48, 22.88], [-5.75, 1.42, 23.01], [-4.4, 9.64, 24.19], [-1.46, 9.64, 24.19], [-2.93, 1.0, 25.63], [-5.98, 8.38, 25.22], [-5.84, 3.61, 7.78], [-8.77, 6.03, 7.79], [-7.3, 4.81, 9.05], [-10.23, 4.81, 9.05], [-5.84, 6.03, 10.31], [-8.76, 3.58, 10.29], [-8.78, 8.45, 10.84], [-5.85, 1.19, 10.85], [-10.24, 0.0, 12.13], [-7.31, 9.64, 12.13], [-8.78, 1.2, 13.41], [0.0, 8.45, 13.41], [0.0, 3.62, 13.85], [-8.78, 6.02, 13.85], [-7.31, 4.82, 15.13], [-10.24, 4.82, 15.13], [0.0, 6.02, 16.41], [-8.78, 3.62, 16.41], [-8.78, 8.45, 16.85], [0.0, 1.2, 16.85], [-10.24, 0.0, 18.13], [-7.31, 0.0, 18.13], [-8.78, 1.2, 19.41], [0.0, 8.45, 19.41], [0.0, 3.62, 19.85], [-8.78, 6.02, 19.85], [-7.31, 4.82, 21.13], [-10.24, 4.82, 21.13], [-11.7, 6.01, 22.42], [-8.78, 3.66, 22.44], [-8.78, 8.68, 22.66], [-0.11, 1.42, 23.0], [-10.24, 0.13, 24.03], [-7.32, 0.13, 24.03], [-8.78, 1.28, 25.36], [-11.58, 8.37, 25.22], [-6.82, 2.72, 56.13], [-4.87, 4.14, 54.92], [-8.78, 9.05, 54.66], [-6.83, 1.12, 53.58], [-6.83, 6.18, 53.12], [-8.77, 2.98, 52.56], [-4.88, 8.02, 52.11], [-6.83, 0.09, 51.04], [-6.82, 4.98, 50.78], [-4.87, 6.42, 49.56], [-8.78, 2.22, 48.48], [-6.83, 3.66, 47.26], [-6.82, 8.59, 47.07], [-8.77, 0.62, 45.98], [-8.77, 5.63, 45.62], [-6.82, 2.44, 44.9], [-6.82, 7.45, 44.55], [-8.77, 9.12, 43.46], [-8.77, 4.41, 43.26], [-6.82, 5.85, 42.04], [-6.83, 1.65, 40.97], [-4.88, 3.1, 39.75], [-8.77, 8.02, 39.56], [-6.82, 0.06, 38.46], [-6.82, 5.06, 38.11], [-8.77, 1.87, 37.39], [-4.87, 6.88, 37.04], [-6.82, 8.55, 35.94], [-6.82, 3.84, 35.75], [-4.87, 5.28, 34.53], [-8.78, 1.08, 33.46], [-6.82, 2.53, 32.24], [-6.83, 7.43, 32.04], [-8.77, 9.15, 30.95], [-8.77, 4.54, 30.58], [-6.81, 1.3, 29.9], [-6.82, 6.37, 29.5], [-8.77, 8.06, 28.41], [-8.77, 3.33, 28.24], [-6.84, 4.74, 26.98], [-10.72, 2.72, 56.13], [-8.77, 4.14, 54.92], [-0.98, 9.05, 54.66], [-10.73, 1.12, 53.58], [-10.73, 6.18, 53.12], [-0.97, 2.98, 52.56], [-8.78, 8.02, 52.11], [-10.73, 0.09, 51.04], [-10.72, 4.98, 50.78], [-8.77, 6.42, 49.56], [-0.97, 2.22, 48.48], [-10.73, 3.66, 47.26], [-10.72, 8.59, 47.07], [-0.97, 0.62, 45.98], [-0.97, 5.63, 45.62], [-10.72, 2.44, 44.9], [-10.72, 7.45, 44.55], [-0.97, 9.12, 43.46], [-0.97, 4.41, 43.26], [-10.72, 5.85, 42.04], [-10.73, 1.65, 40.97], [-8.78, 3.1, 39.75], [-0.97, 8.02, 39.56], [-10.72, 0.06, 38.46], [-10.72, 5.06, 38.11], [-0.97, 1.87, 37.39], [-8.77, 6.88, 37.04], [-10.72, 8.55, 35.94], [-10.72, 3.84, 35.75], [-8.77, 5.28, 34.53], [-0.97, 1.08, 33.46], [-10.73, 2.53, 32.24], [-10.72, 7.44, 32.04], [-0.99, 9.13, 31.0], [-0.96, 4.5, 30.55], [-10.74, 1.3, 29.9], [-10.72, 6.37, 29.5], [-1.01, 8.05, 28.49], [-0.99, 3.37, 28.17], [-10.71, 4.74, 26.98], [-2.92, 2.72, 56.13], [-0.97, 4.14, 54.92], [-4.88, 9.05, 54.66], [-2.93, 1.12, 53.58], [-2.93, 6.18, 53.12], [-4.87, 2.98, 52.56], [-0.98, 8.02, 52.11], [-2.93, 0.09, 51.04], [-2.92, 4.98, 50.78], [-0.97, 6.42, 49.56], [-4.88, 2.22, 48.48], [-2.93, 3.66, 47.26], [-2.92, 8.59, 47.07], [-4.87, 0.62, 45.98], [-4.87, 5.63, 45.62], [-2.92, 2.44, 44.9], [-2.92, 7.45, 44.55], [-4.87, 9.12, 43.46], [-4.87, 4.41, 43.26], [-2.92, 5.85, 42.04], [-2.93, 1.65, 40.97], [-0.98, 3.1, 39.75], [-4.87, 8.02, 39.56], [-2.92, 0.06, 38.46], [-2.92, 5.06, 38.11], [-4.87, 1.87, 37.39], [-0.97, 6.88, 37.04], [-2.92, 8.55, 35.94], [-2.92, 3.84, 35.75], [-0.97, 5.28, 34.53], [-4.88, 1.08, 33.46], [-2.92, 2.53, 32.25], [-2.92, 7.44, 32.09], [-4.86, 9.13, 31.0], [-4.89, 4.5, 30.55], [-2.92, 1.3, 29.92], [-2.92, 6.36, 29.56], [-4.83, 8.05, 28.49], [-4.86, 3.37, 28.17], [-2.92, 4.86, 27.01]], "largest_force_eV_per_A": 0.021}, "run_times": ["structure search with the learned potential PET-MAD and D3 (192 atoms): 234 s on 16 vCPUs (Intel Xeon).", "r²SCAN+rVV10 potentials and edges of a bulk crystal in our DFT code, 2 runs (6 to 10 atoms): 6 s each on 16 vCPUs (AMD EPYC).", "HSE06 band edges of a bulk crystal in our DFT code, 2 runs (6 to 10 atoms): 11 to 19 s each on 16 vCPUs (AMD EPYC).", "r²SCAN+rVV10 relaxation of a slab in our DFT code, 3 runs (72 to 192 atoms): 63 to 739 s each on 16 vCPUs (AMD EPYC, Intel Xeon).", "r²SCAN+rVV10 single point of a slab in our DFT code, 3 runs (72 to 192 atoms): 36 to 451 s each on 16 vCPUs (AMD EPYC)."]}